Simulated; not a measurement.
{"formula": "LaGaOS2", "space_group": "Pca2_1", "property": "orbital make-up of the electronic states", "method": {"name": "r²SCAN, with Löwdin's projections of the states", "program": "our DFT code", "known_error": "In our tests on 61 crystals, our DFT code and VASP agreed within 0.05 eV on a centre and 1 point on a share nine times in ten, but another choice of orbitals often changes a share by 10 to 60% of itself, and typically moves a centre by 0.1 eV, or by 0.3 for an early metal's d and 0.7 for a metal's p."}, "notes": ["Our DFT code projects the states on free atoms' orbitals, made orthogonal by Löwdin's method, and our own script averages over energy, so counts and shares are approximate.", "A shell's centre is the mean energy of the middle 80% of its filled states, over all its element's atoms, and its marks are the means around their 10% and 90% points. Its count includes its share of the bonds, so a formally empty shell has one too.", "Energies are from the valence-band top, and states are counted down to −12 eV, or −17 for Ga 4s. A shell may have gaps between its marks, so its centre is a mean and needn't be a level. Weight in a distant band can pull a mark far out, and the centre too.", "The shares of the highest filled and the lowest empty state are means over any states that are degenerate with them. Those within 0.3 eV can differ, since a flatter band nearby can outweigh that state.", "The rest of the states lies in shells that aren't named, such as most elements' outer s, or in no orbital, as between the atoms. Most metals' empty p shells aren't projected on, so their neighbours' counts and shares take in part of that weight.", "The d shell of La is wide enough to take in part of the neighbours' states, so its weight in the filled states can be too high.", "The f shell of La is empty in the free atom, so its count is mixed in from other states, and its weight in the filled states depends much on the projection.", "r²SCAN puts the empty f levels of La too low, so their share of the lowest empty states can be too high.", "The remaining notes are on the crystal's structure and ground state.", "The gap in r²SCAN is typically 20 to 30% too narrow, by our tests."], "caution": "Some of these results are doubtful; see the notes after them.", "values": {"filled_shells": {"La 5d": {"electrons_per_atom": 1.3, "centre_eV": -2.3, "lower_mark_eV": -5.0, "upper_mark_eV": -1.1}, "La 4f": {"electrons_per_atom": 0.2, "centre_eV": -1.44, "lower_mark_eV": -2.6, "upper_mark_eV": -0.6}, "Ga 4s": {"electrons_per_atom": 1.0, "centre_eV": -7.66, "lower_mark_eV": -13.7, "upper_mark_eV": -3.8}, "Ga 4p": {"electrons_per_atom": 1.3, "centre_eV": -4.15, "lower_mark_eV": -10.8, "upper_mark_eV": -1.6}, "O 2p": {"electrons_per_atom": 4.7, "centre_eV": -1.86, "lower_mark_eV": -2.7, "upper_mark_eV": -0.8}, "S 3p": {"electrons_per_atom": 4.6, "centre_eV": -2.19, "lower_mark_eV": -5.3, "upper_mark_eV": -0.6}}, "shares_within_0.3_eV_of_the_valence_band_top_percent": {"S 3p": 74, "O 2p": 21, "La 4f": 1, "Ga 4p": 1, "La 5d": 1, "the rest": 3}, "shares_within_0.3_eV_of_the_conduction_band_bottom_percent": {"Ga 4s": 29, "S 3p": 26, "Ga 4p": 16, "La 5d": 11, "La 4f": 3, "O 2p": 2, "the rest": 12}, "shares_of_the_highest_filled_state_percent": {"S 3p": 78, "O 2p": 18, "Ga 4p": 1, "the rest": 2}, "shares_of_the_lowest_empty_state_percent": {"Ga 4s": 29, "S 3p": 24, "Ga 4p": 14, "La 5d": 12, "O 2p": 5, "La 4f": 1, "the rest": 14}}, "structure": {"cell": {"a": 5.909, "b": 11.695, "c": 5.845}, "sites": [["La", "4a", 0.0011, 0.103, 0], ["Ga", "4a", 0.0758, 0.4009, 0.4155], ["O", "4a", 0.2495, 0.9991, 0.2479], ["S", "4a", 0.0091, 0.7745, 0.0024], ["S", "4a", 0.048, 0.4197, 0.0204]], "relaxed_in": "r²SCAN", "starting_structure": "a guess, made by putting other elements into another crystal's structure, and relaxing or resizing it with learned potentials"}, "ground_state": {"method": "r²SCAN", "program": "our DFT code", "energy_above_hull_meV_per_atom": 0, "magnetic_order": "none"}, "notes_on_the_results": {"notes": ["What a shell has below the lowest energy that is counted, as in the 2s bands of N, O and F, is left out, so its count can be short. That limit may run through a band here, so the marks and centres of Ga 4p may depend on it.", "The remaining notes are on the crystal's structure and ground state.", "Learned potentials relaxed some other structures of this formula and put them higher, and DFT didn't calculate them, so one may still be lower."]}, "run_times": {"this_property": ["Our DFT code, r²SCAN single point with density of states (20 atoms, 75 k-points, 500-point k-mesh for the density of states): 77 s on 16 vCPUs (AMD EPYC)."]}}